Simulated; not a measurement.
{"formula": "Sc11Sb3O24", "space_group": "P1", "property": "elastic stiffness", "method": {"name": "r²SCAN, from the stresses under strains of about 1% with the atoms relaxed, at 0 K", "program": "dft", "known_error": "In our tests of r²SCAN on semiconductors and insulators without moments, the bulk modulus was typically 6% from the measured one (167 crystals), and the shear modulus 4%, mostly too high (57)."}, "notes": ["The constants are the independent ones, in Voigt's notation, with x along a and y in the plane of a and b.", "The first three moduli are a polycrystal's, as Hill's means of Reuss's and Voigt's bounds, and they give the sound speeds and the Debye temperature. The hydrostatic bulk modulus is a single crystal's, in the limit of zero pressure. The minimum conductivity is Cahill's estimate of what vibrations alone would carry in the same solid fully disordered, at high temperature, and isn't the crystal's.", "An elastically stable crystal can still have unstable vibrations.", "The values leave out spin–orbit coupling.", "The remaining notes are on the crystal's structure and ground state.", "The gap in r²SCAN is typically 20 to 30% too narrow, by our tests."], "values": {"bulk_modulus_GPa": 183, "shear_modulus_GPa": 86.9, "young_modulus_GPa": 225, "poisson_ratio": 0.3, "elastically_stable": true, "elastic_constants_GPa": {"C11": 342, "C12": 104, "C13": 116, "C22": 331, "C23": 108, "C33": 322, "C44": 66.2, "C55": 83.1, "C66": 80.2, "C14": 1.3, "C15": -13.7, "C16": 3.3, "C24": -2.8, "C25": -6.0, "C26": 10.2, "C34": -4.6, "C35": 17.8, "C36": -11.9, "C45": 6.3, "C46": 6.7, "C56": 13.2}, "density_g_per_cm3": 4.77, "hydrostatic_bulk_modulus_GPa": 183, "bulk_modulus_bounds_GPa": [183, 184], "shear_modulus_bounds_GPa": [83.3, 90.4], "universal_anisotropy_index": 0.43, "bulk_over_shear_modulus": 2.11, "young_moduli_along_x_y_z_GPa": [281, 278, 254], "linear_compressibilities_along_x_y_z_per_TPa": [1.72, 1.88, 1.86], "longitudinal_sound_speed_km_per_s": 7.93, "transverse_sound_speed_km_per_s": 4.27, "mean_sound_speed_km_per_s": 4.77, "debye_temperature_K": 630, "minimum_lattice_thermal_conductivity_W_per_m_K": 1.8}, "structure": {"cell": {"a": 7.86, "b": 7.888, "c": 7.935, "alpha": 71.56, "beta": 72.62, "gamma": 72.35}, "sites": [["Sc", "1a", 0, 0, 0], ["Sc", "1a", 0.0212, 0.7953, 0.6691], ["Sc", "1a", 0.1818, 0.3536, 0.8816], ["Sc", "1a", 0.218, 0.1567, 0.5544], ["Sc", "1a", 0.3196, 0.9736, 0.214], ["Sc", "1a", 0.5068, 0.5031, 0.4774], ["Sc", "1a", 0.5388, 0.287, 0.1694], ["Sc", "1a", 0.6856, 0.8661, 0.377], ["Sc", "1a", 0.7216, 0.6536, 0.0587], ["Sc", "1a", 0.8344, 0.4632, 0.6965], ["Sc", "1a", 0.895, 0.1862, 0.3487], ["Sb", "1a", 0.1105, 0.583, 0.2764], ["Sb", "1a", 0.4028, 0.6781, 0.8335], ["Sb", "1a", 0.6076, 0.0784, 0.7726], ["O", "1a", 0.0234, 0.3567, 0.4059], ["O", "1a", 0.0244, 0.2385, 0.7824], ["O", "1a", 0.1006, 0.1696, 0.1088], ["O", "1a", 0.1154, 0.9936, 0.4566], ["O", "1a", 0.1883, 0.8123, 0.1583], ["O", "1a", 0.2029, 0.8896, 0.781], ["O", "1a", 0.2497, 0.5113, 0.0394], ["O", "1a", 0.2905, 0.581, 0.6917], ["O", "1a", 0.3346, 0.4387, 0.3627], ["O", "1a", 0.3819, 0.2088, 0.6888], ["O", "1a", 0.4405, 0.0706, 0.364], ["O", "1a", 0.4739, 0.1585, 0.9992], ["O", "1a", 0.5187, 0.8399, 0.9004], ["O", "1a", 0.5278, 0.7498, 0.2784], ["O", "1a", 0.5973, 0.6721, 0.6063], ["O", "1a", 0.6058, 0.4923, 0.9364], ["O", "1a", 0.6953, 0.3051, 0.6351], ["O", "1a", 0.6965, 0.4086, 0.2594], ["O", "1a", 0.7481, 0.9874, 0.5529], ["O", "1a", 0.7803, 0.0863, 0.1882], ["O", "1a", 0.8282, 0.9356, 0.8676], ["O", "1a", 0.8881, 0.7168, 0.1847], ["O", "1a", 0.9379, 0.5627, 0.8614], ["O", "1a", 0.9737, 0.6612, 0.503]], "relaxed_in": "r²SCAN", "starting_structure": "a guess, made by putting other elements into another crystal's structure, and relaxing or resizing it with learned potentials"}, "ground_state": {"method": "r²SCAN", "program": "dft", "energy_above_hull_meV_per_atom": 0, "magnetic_order": "none"}, "run_times": {"this_property": ["r²SCAN relaxation in a fixed cell for the elastic constants, 13 runs (38 atoms, 60 k-points): from 45 s (4 steps) to 3.0 min (5 steps) on 16 vCPUs, summing to 21 min."]}}